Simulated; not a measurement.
{"subject": "Diffusion of B along the Σ7 (321)[-111] symmetric tilt boundary of W (bcc)", "series": ["Solutes and the host's own atoms diffusing along the Σ7 (321)[-111] symmetric tilt boundary of W (bcc), in which the moving element changes", "Diffusion of B along grain boundaries of W (bcc), in which the boundary changes", "Diffusion of B along the Σ7 (321)[-111] symmetric tilt boundary of metals, in which the host changes"], "method": "Plane-wave PAW r²SCAN, at a cutoff of 330 eV, with no spin–orbit coupling, zero-point energy, tunnelling or entropy. The periodic cell has 150 sites and one defect, 9.4 Å from its images. Its size is fixed, as are the atoms at its second boundary, 13.0 Å away. The perfect crystal's cell has 128 sites, and meshes that are about as dense. A learned potential proposed the defect's forms and the hops between them, some of several atoms at once, within about 4.5 Å of the boundary. An optimiser of ours then relaxed on r²SCAN's forces the forms that might be lowest, and the forms and saddles of the lowest routes, aiming at 0.03 eV/Å, on 4 k-points and with a Gaussian smearing of 0.25 eV. Those runs had no spin. For some lesser hop it found only a path that stays under the route's top, and no saddle. Hops in which atoms pass from site to site in a ring round the cell were left out. Each relaxed hop was traced from end to end, in steps that move no atom by more than about 1 Å, so a short one may have no points but its ends and its top. No frequencies were calculated. Each energy is a single point on 26 k-points, with a search for lower electronic states, extrapolated from a smearing of 0.15 eV. There the program solves a few k-points and interpolates to the rest, and the search's trials take a coarser mesh. The other methods are such single points on r²SCAN's deciding structures, on 26 k-points, scaled to their own volume of W: PBEsol (330 eV, lengths × 0.9952) and RPBE (330 eV, lengths × 1.0091). Lengths, charges and moments are r²SCAN's. A route is a chain of hops that carries B on without end, at least partly along the named direction, and its migration barrier is its highest point over that defect's lowest form. Each activation energy counts from the lowest state in its own cell, so where the boundary binds the mover it can have a higher one than the crystal and still carry more. An activation energy adds the cost of forming that defect from the lowest state of B in the same cell, with the host's atoms taken from or given to the perfect crystal. B was made to travel only as an interstitial.", "known_errors": "In random cases without a gap, a second search, twice as hard and on another potential, changed the easiest direction's value by 0.03 eV on average (2% of the mean value), and by over 0.1 eV in 4 of 32, and the other direction's by 0.02 eV on average (1% of the mean value), and by over 0.1 eV in 3 of 32. In tests, mostly of metals' grain boundaries, a new search in a cell of about twice the area changed the easiest direction's value by 0.15 eV on average (8% of the mean value), and by over 0.1 eV in 7 of 12, and the other direction's by 0.13 eV on average (6% of the mean value), and by over 0.1 eV in 3 of 11. One ordered boundary or interface at 0 K isn't a real one, which is more disordered and has many routes.", "lab_check": "This sort missed its lab check, of activation energies in metals. Differences between guests in one metal were off by 0.41 eV, or 148% of their measured size. Differences between metals' self-diffusion were off by 0.50 eV, or 54% of their measured size. Most guests' measurements are of the triple product, which includes segregation, and were compared with the route's top over the guest in the perfect crystal. The median of three of our higher-energy boundaries stood for a polycrystal. Each was taken in its easiest direction, though a real polycrystal needs the harder ones too.", "clean_boundary": {"method": "r²SCAN", "crystal": "bcc", "sigma": 7, "disorientation_deg": 38.21, "energy_J_m2": 2.531, "excess_volume_A": 0.29, "work_of_separation_J_m2": 5.1, "roomiest_hole_radius_A": 2.1, "roomiest_hole_radius_in_the_bulk_A": 1.77, "repeat_in_coincidence_cells": 1, "found_by": "A search of 3,081 trials on interatomic potentials, ranked by the learned PET-MAD, varied the grains' slide, the boundary's number of atoms and its repeat, at the crystal's composition. r²SCAN relaxed the lowest candidates, and this is the lowest of those that ended soundly, or the simplest that ties with it."}, "in_the_perfect_crystal": [{"defect": "B on a site", "searched": {"PET-MAD": {"starts": 5, "forms": 1}, "r²SCAN": {"forms": 1}}, "forms": [{"form": "A", "B": {"neighbours_A": {"W": [2.35, 2.35, 2.35, 2.35, 2.43]}, "next_atom_beyond_those_A": 3.24, "Voronoi_volume_A3": 14.9, "from_the_nearest_W_site_A": 0.78, "Bader_charge_e": -0.78}, "over_the_lowest_form_eV": {"r²SCAN": 0.0}}], "lowest_form_over_the_lowest_state_of_B_here_eV": {"r²SCAN": 0.6, "PBEsol": 0.4, "RPBE": 0.55}}, {"defect": "B as an interstitial", "searched": {"PET-MAD": {"starts": 18, "forms": 1, "paths": 9}, "r²SCAN": {"forms": 1, "paths": 1}}, "forms": [{"form": "A", "B": {"neighbours_A": {"W": [1.97, 1.97, 2.21, 2.21, 2.21, 2.21]}, "next_atom_beyond_those_A": 3.55, "Voronoi_volume_A3": 9.6, "Bader_charge_e": -1.28}, "over_the_lowest_form_eV": {"r²SCAN": 0.0}}], "lowest_form_over_the_lowest_state_of_B_here_eV": {"r²SCAN": 0.0, "PBEsol": 0.0, "RPBE": 0.0}, "main_hops": [{"hop": 1, "between_forms": ["A", "A"], "atoms_that_move_A": [["B", 1.58]], "B_at_the_top": {"neighbours_A": {"W": [2.03, 2.03, 2.03, 2.03]}, "next_atom_beyond_those_A": 2.79, "Voronoi_volume_A3": 10.5, "Bader_charge_e": -0.98}, "top_over_its_two_ends_eV": {"r²SCAN": [1.7, 1.7]}, "top_over_the_lowest_form_eV": {"r²SCAN": 1.7}}], "lowest_route_in_any_direction": {"hops_in_a_repeat": 2, "repeat_A": 3.17, "highest_hop": 1, "migration_barrier_eV": {"r²SCAN": 1.7, "PBEsol": 1.6, "RPBE": 1.57}}}], "at_the_boundary": [{"defect": "B on a site", "searched": {"PET-MAD": {"starts": 26, "forms": 12}, "r²SCAN": {"forms": 2}}, "forms": [{"form": "A", "B": {"height_A": 0.63, "neighbours_A": {"W": [2.34, 2.35, 2.38, 2.39, 2.42, 2.51, 2.58]}, "next_atom_beyond_those_A": 3.11, "Voronoi_volume_A3": 13.6, "from_the_nearest_W_site_A": 0.83, "Bader_charge_e": -0.93}, "over_the_lowest_form_eV": {"r²SCAN": 0.0}}], "lowest_form_over_the_lowest_state_of_B_here_eV": {"r²SCAN": 1.93, "PBEsol": 1.81, "RPBE": 1.8}}, {"defect": "B as an interstitial", "searched": {"PET-MAD": {"starts": 130, "forms": 35, "paths": 464}, "r²SCAN": {"forms": 12, "paths": 10, "further_tops_looked_at": 17}}, "forms": [{"form": "A", "B": {"height_A": 0.51, "neighbours_A": {"W": [2.15, 2.25, 2.32, 2.38, 2.47, 2.49, 2.61, 2.72]}, "next_atom_beyond_those_A": 3.58, "Voronoi_volume_A3": 12.1, "Bader_charge_e": -1.07}, "over_the_lowest_form_eV": {"r²SCAN": 0.0}}, {"form": "B", "B": {"height_A": 0.71, "neighbours_A": {"W": [2.1, 2.1, 2.11, 2.14, 2.21, 2.25]}, "next_atom_beyond_those_A": 3.15, "Voronoi_volume_A3": 10.1, "Bader_charge_e": -1.3}, "over_the_lowest_form_eV": {"r²SCAN": 1.32}}, {"form": "C", "B": {"height_A": 1.03, "neighbours_A": {"W": [2.08, 2.1, 2.24, 2.24, 2.38, 2.49]}, "next_atom_beyond_those_A": 2.88, "Voronoi_volume_A3": 11.6, "Bader_charge_e": -1.11}, "host_atoms_well_off_their_sites": 1, "over_the_lowest_form_eV": {"r²SCAN": 1.36}}, {"form": "D", "B": {"height_A": 1.94, "neighbours_A": {"W": [2.14, 2.2, 2.21, 2.23, 2.27, 2.3]}, "next_atom_beyond_those_A": 3.22, "Voronoi_volume_A3": 11.6, "Bader_charge_e": -1.14}, "host_atoms_well_off_their_sites": 1, "over_the_lowest_form_eV": {"r²SCAN": 1.45}}, {"form": "E", "B": {"height_A": 1.76, "neighbours_A": {"W": [1.94, 1.96, 2.15, 2.18, 2.25, 2.27]}, "next_atom_beyond_those_A": 3.4, "Voronoi_volume_A3": 9.6, "Bader_charge_e": -1.19}, "over_the_lowest_form_eV": {"r²SCAN": 3.77}}], "lowest_form_over_the_lowest_state_of_B_here_eV": {"r²SCAN": 0.0, "PBEsol": 0.0, "RPBE": 0.0}, "main_hops": [{"hop": 1, "between_forms": ["A", "A"], "atoms_that_move_A": [["B", 2.74]], "B_at_the_top": {"height_A": 0.61, "neighbours_A": {"W": [2.11, 2.16, 2.36, 2.56, 2.58]}, "next_atom_beyond_those_A": 2.8, "Voronoi_volume_A3": 13.3, "Bader_charge_e": -0.85}, "top_over_its_two_ends_eV": {"r²SCAN": [0.89, 0.89]}, "top_over_the_lowest_form_eV": {"r²SCAN": 0.89}}, {"hop": 2, "between_forms": ["D", "C"], "atoms_that_move_A": [["B", 2.19]], "B_at_the_top": {"height_A": 1.79, "neighbours_A": {"W": [2.08, 2.16, 2.25, 2.3, 2.34]}, "next_atom_beyond_those_A": 3.07, "Voronoi_volume_A3": 12.6, "Bader_charge_e": -0.89}, "top_over_its_two_ends_eV": {"r²SCAN": [0.54, 0.62]}, "top_over_the_lowest_form_eV": {"r²SCAN": 1.98}}, {"hop": 3, "between_forms": ["E", "D"], "atoms_that_move_A": [["B", 1.6], ["W", 1.08]], "B_at_the_top": {"height_A": 1.75, "neighbours_A": {"W": [1.99, 2.0, 2.13, 2.19, 2.24]}, "next_atom_beyond_those_A": 2.71, "Voronoi_volume_A3": 10.6, "Bader_charge_e": -1.05}, "top_over_its_two_ends_eV": {"r²SCAN": [0.22, 2.54]}, "top_over_the_lowest_form_eV": {"r²SCAN": 3.99}}, {"hop": 4, "between_forms": ["B", "E"], "atoms_that_move_A": [["B", 3.17]], "B_at_the_top": {"height_A": 1.64, "neighbours_A": {"W": [1.99, 2.04, 2.13, 2.18, 2.2, 2.41]}, "next_atom_beyond_those_A": 3.4, "Voronoi_volume_A3": 10.3, "Bader_charge_e": -1.16}, "top_over_its_two_ends_eV": {"r²SCAN": [3.2, 0.75]}, "top_over_the_lowest_form_eV": {"r²SCAN": 4.52}}], "lowest_route_along_[-111]": {"hops_in_a_repeat": 1, "repeat_A": {"[-111]": 2.74, "[1-45]": 0.0}, "highest_hop": 1, "migration_barrier_eV": {"r²SCAN": 0.89, "PBEsol": 0.88, "RPBE": 0.83}}, "lowest_route_along_[1-45]": {"hops_in_a_repeat": 4, "repeat_A": {"[-111]": 0.92, "[1-45]": 6.85}, "highest_hop": 4, "migration_barrier_eV": {"r²SCAN": 4.52, "PBEsol": 4.37, "RPBE": 4.13}}}], "result": {"in the perfect crystal": {"carried_in_r²SCAN_by": "B as an interstitial", "activation_energy_eV": {"r²SCAN": 1.7, "PBEsol": 1.6, "RPBE": 1.57}}, "along [-111]": {"carried_in_r²SCAN_by": "B as an interstitial", "activation_energy_eV": {"r²SCAN": 0.89, "PBEsol": 0.88, "RPBE": 0.83}}, "along [1-45]": {"carried_in_r²SCAN_by": "B as an interstitial", "activation_energy_eV": {"r²SCAN": 4.52, "PBEsol": 4.37, "RPBE": 4.13}}, "segregation_energy_eV_negative_if_bound": {"r²SCAN": -3.54, "PBEsol": -3.49, "RPBE": -3.22}, "easiest_top_over_the_lowest_state_in_the_perfect_crystal_eV": {"r²SCAN": -2.65, "PBEsol": -2.61, "RPBE": -2.39}, "easiest_direction_less_the_perfect_crystal_eV": {"r²SCAN": -0.81, "PBEsol": -0.72, "RPBE": -0.74}, "agreement": "The methods agree on the sign. In r²SCAN, PBEsol and RPBE the activation energy is lower along the boundary. They span 0.09 eV, or 11% of the largest.", "with_the_segregation_energy_counted": {"about": "That difference plus the segregation energy is the change in the activation energy of the flux of B, while it's dilute and in equilibrium with the perfect crystal. A strongly bound one soon fills its sites, and then gains less.", "easiest_direction_less_the_perfect_crystal_eV": {"r²SCAN": -4.35, "PBEsol": -4.21, "RPBE": -3.95}, "agreement": "The methods agree on the sign. In r²SCAN, PBEsol and RPBE that flux has a lower activation energy along the boundary. They span 0.40 eV, or 9% of the largest."}, "log10_rates": {"about": "The common logarithm of (kT/h) exp(−E/kT), per second, with that activation energy as E. The prefactor is assumed, and entropies and correlation are left out, so it may be off by a few powers of ten.", "at_100_C": {"easiest direction": {"r²SCAN": 0.9, "PBEsol": 1.0, "RPBE": 1.7, "spread": 0.8}, "perfect crystal": {"r²SCAN": -10.1, "PBEsol": -8.7, "RPBE": -8.3, "spread": 1.8}}, "at_400_C": {"easiest direction": {"r²SCAN": 6.5, "PBEsol": 6.6, "RPBE": 6.9, "spread": 0.4}, "perfect crystal": {"r²SCAN": 0.4, "PBEsol": 1.2, "RPBE": 1.4, "spread": 1.0}}}}, "structures": {"of": "B as an interstitial, at the boundary, relaxed in r²SCAN", "cell_A": [[7.3185, 6.8458, 0.0], [-6.4037, 6.8458, 0.0], [0.0, 0.0, 25.9923]], "boundary_at_z_A": 13.0, "symbols": "W W W W W W W W W W W W W W W W W W W W W W W W W W W W W W W W W W W W W W W W W W W W W W W W W W W W W W W W W W W W W W W W W W W W W W W W W W W W W W W W W W W W W W W W W W W W W W W W W W W W W W W W W W W W W W W W W W W W W W W W W W W W W W W W W W W W W W W W W W W W W W W W W W W W W W B", "lowest_form_A": [[-3.21, 8.04, 0.61], [-1.44, 10.57, 1.1], [-2.21, 8.12, 24.26], [-2.31, 12.56, 25.34], [0.45, 1.2, 0.61], [2.22, 3.72, 1.1], [1.45, 1.27, 24.26], [1.35, 5.72, 25.34], [-0.47, 8.04, 0.61], [1.3, 10.57, 1.1], [0.53, 8.12, 24.26], [0.43, 12.56, 25.34], [2.28, 8.04, 0.61], [4.05, 10.57, 1.1], [3.28, 8.12, 24.26], [3.18, 12.56, 25.34], [5.02, 8.04, 0.61], [6.79, 10.57, 1.1], [6.02, 8.12, 24.26], [5.92, 12.56, 25.34], [-2.32, 12.94, 2.15], [-2.31, 8.6, 3.01], [-3.23, 11.01, 3.77], [-4.14, 13.46, 4.66], [-1.39, 9.08, 5.51], [-2.3, 11.52, 6.32], [-2.3, 7.13, 7.19], [-3.19, 9.57, 8.04], [-4.12, 12.02, 8.82], [-1.35, 7.64, 9.72], [-2.23, 10.04, 10.7], [-3.23, 12.48, 11.23], [-3.14, 7.99, 12.34], [-2.29, 12.44, 13.59], [-4.1, 9.91, 14.14], [-3.18, 7.54, 15.14], [-3.2, 11.91, 16.02], [-2.27, 9.5, 16.78], [-1.35, 7.06, 17.67], [-4.1, 11.45, 18.53], [-3.18, 9.02, 19.34], [-3.18, 13.42, 20.21], [-2.27, 10.98, 21.08], [-1.34, 8.56, 21.86], [-4.11, 12.93, 22.74], [-3.22, 10.54, 23.71], [1.34, 6.1, 2.15], [1.36, 1.75, 3.01], [0.43, 4.16, 3.77], [-0.48, 6.62, 4.66], [2.27, 2.23, 5.51], [1.36, 4.67, 6.32], [1.36, 0.28, 7.19], [0.45, 2.73, 8.05], [-0.47, 5.16, 8.82], [2.3, 0.79, 9.72], [1.47, 3.2, 10.58], [0.43, 5.65, 11.21], [0.52, 1.24, 12.35], [1.38, 5.56, 13.61], [-0.5, 3.06, 14.34], [0.46, 0.7, 15.17], [0.46, 5.07, 16.05], [1.39, 2.65, 16.81], [2.31, 0.21, 17.68], [-0.44, 4.61, 18.54], [0.48, 2.18, 19.35], [0.48, 6.57, 20.2], [1.39, 4.14, 21.09], [2.32, 1.71, 21.86], [-0.45, 6.08, 22.74], [0.44, 3.7, 23.71], [0.43, 12.94, 2.15], [0.44, 8.6, 3.01], [-0.48, 11.01, 3.77], [-1.4, 13.46, 4.67], [1.35, 9.08, 5.51], [0.44, 11.51, 6.33], [0.45, 7.13, 7.18], [-0.46, 9.58, 8.07], [-1.38, 12.0, 8.84], [1.39, 7.66, 9.72], [0.5, 10.03, 10.72], [-0.5, 12.48, 11.25], [-0.4, 7.98, 12.35], [0.46, 12.46, 13.6], [-1.35, 9.93, 14.12], [-0.46, 7.54, 15.14], [-0.45, 11.91, 16.01], [0.47, 9.5, 16.78], [1.39, 7.06, 17.68], [-1.35, 11.45, 18.52], [-0.44, 9.03, 19.34], [-0.44, 13.42, 20.21], [0.47, 10.98, 21.08], [1.4, 8.56, 21.86], [-1.36, 12.93, 22.74], [-0.47, 10.54, 23.71], [3.17, 12.94, 2.15], [3.18, 8.6, 3.01], [2.26, 11.01, 3.77], [1.34, 13.46, 4.67], [4.1, 9.08, 5.51], [3.18, 11.51, 6.33], [3.19, 7.13, 7.19], [2.29, 9.58, 8.08], [1.36, 12.0, 8.85], [4.13, 7.65, 9.74], [3.24, 10.04, 10.74], [2.23, 12.48, 11.25], [2.33, 7.98, 12.35], [3.22, 12.44, 13.59], [1.4, 9.94, 14.13], [2.29, 7.55, 15.15], [2.3, 11.92, 16.02], [3.2, 9.5, 16.8], [4.13, 7.05, 17.68], [1.39, 11.45, 18.52], [2.3, 9.03, 19.34], [2.31, 13.42, 20.2], [3.22, 10.98, 21.09], [4.15, 8.56, 21.86], [1.38, 12.93, 22.74], [2.28, 10.54, 23.71], [5.92, 12.94, 2.15], [5.93, 8.6, 3.01], [5.0, 11.01, 3.78], [4.09, 13.46, 4.67], [6.84, 9.08, 5.51], [5.92, 11.51, 6.32], [5.94, 7.13, 7.2], [5.03, 9.58, 8.08], [4.1, 12.0, 8.84], [6.87, 7.66, 9.73], [5.99, 10.05, 10.75], [4.97, 12.5, 11.23], [5.07, 7.98, 12.37], [5.98, 12.36, 13.56], [4.12, 9.92, 14.16], [5.03, 7.54, 15.18], [5.03, 11.92, 16.03], [5.94, 9.49, 16.85], [6.88, 7.05, 17.69], [4.13, 11.46, 18.53], [5.05, 9.02, 19.36], [5.05, 13.42, 20.2], [5.96, 10.98, 21.09], [6.89, 8.56, 21.86], [4.12, 12.93, 22.74], [5.02, 10.54, 23.71], [0.39, 3.71, 12.49]], "top_of_the_easiest_route_A": [[-3.21, 8.04, 0.61], [-1.44, 10.57, 1.1], [-2.21, 8.12, 24.26], [-2.31, 12.56, 25.34], [0.45, 1.2, 0.61], [2.22, 3.72, 1.1], [1.45, 1.27, 24.26], [1.35, 5.72, 25.34], [-0.47, 8.04, 0.61], [1.3, 10.57, 1.1], [0.53, 8.12, 24.26], [0.43, 12.56, 25.34], [2.28, 8.04, 0.61], [4.05, 10.57, 1.1], [3.28, 8.12, 24.26], [3.18, 12.56, 25.34], [5.02, 8.04, 0.61], [6.79, 10.57, 1.1], [6.02, 8.12, 24.26], [5.92, 12.56, 25.34], [-2.33, 12.94, 2.15], [-2.32, 8.58, 3.01], [-3.24, 10.99, 3.76], [-4.17, 13.44, 4.66], [-1.41, 9.05, 5.5], [-2.33, 11.48, 6.32], [-2.32, 7.09, 7.18], [-3.22, 9.53, 8.02], [-4.16, 11.98, 8.8], [-1.39, 7.59, 9.73], [-2.28, 10.01, 10.65], [-3.28, 12.42, 11.23], [-3.2, 8.08, 12.34], [-2.26, 12.47, 13.61], [-4.05, 9.96, 14.4], [-3.15, 7.58, 15.2], [-3.16, 11.97, 16.06], [-2.22, 9.53, 16.84], [-1.32, 7.09, 17.7], [-4.07, 11.49, 18.55], [-3.16, 9.05, 19.36], [-3.16, 13.44, 20.21], [-2.25, 11.0, 21.09], [-1.33, 8.58, 21.86], [-4.1, 12.94, 22.74], [-3.21, 10.55, 23.72], [1.33, 6.09, 2.15], [1.34, 1.73, 3.0], [0.41, 4.15, 3.76], [-0.5, 6.6, 4.66], [2.24, 2.2, 5.49], [1.33, 4.64, 6.3], [1.34, 0.24, 7.17], [0.4, 2.68, 7.98], [-0.51, 5.12, 8.82], [2.27, 0.74, 9.69], [1.33, 3.13, 10.41], [0.4, 5.52, 11.26], [0.5, 1.23, 12.35], [1.39, 5.63, 13.64], [-0.41, 3.13, 14.17], [0.49, 0.75, 15.18], [0.48, 5.12, 16.06], [1.41, 2.69, 16.86], [2.34, 0.24, 17.7], [-0.42, 4.64, 18.55], [0.5, 2.21, 19.36], [0.5, 6.6, 20.21], [1.4, 4.16, 21.1], [2.33, 1.73, 21.86], [-0.44, 6.1, 22.74], [0.45, 3.7, 23.72], [0.42, 12.93, 2.14], [0.43, 8.58, 3.01], [-0.5, 10.99, 3.77], [-1.42, 13.44, 4.66], [1.33, 9.05, 5.51], [0.41, 11.48, 6.33], [0.42, 7.1, 7.19], [-0.49, 9.53, 8.06], [-1.41, 11.96, 8.83], [1.34, 7.59, 9.74], [0.46, 10.0, 10.72], [-0.53, 12.45, 11.26], [-0.44, 7.98, 12.34], [0.48, 12.5, 13.6], [-1.3, 9.96, 14.16], [-0.41, 7.6, 15.17], [-0.42, 11.95, 16.03], [0.51, 9.54, 16.8], [1.42, 7.1, 17.69], [-1.32, 11.49, 18.54], [-0.41, 9.05, 19.36], [-0.42, 13.44, 20.21], [0.49, 11.0, 21.09], [1.42, 8.58, 21.86], [-1.35, 12.94, 22.74], [-0.46, 10.55, 23.72], [3.16, 12.93, 2.14], [3.17, 8.58, 3.01], [2.24, 10.99, 3.77], [1.32, 13.44, 4.66], [4.07, 9.05, 5.51], [3.16, 11.48, 6.33], [3.16, 7.1, 7.18], [2.25, 9.54, 8.08], [1.33, 11.96, 8.85], [4.08, 7.6, 9.73], [3.19, 10.0, 10.71], [2.21, 12.47, 11.26], [2.3, 7.96, 12.35], [3.22, 12.52, 13.61], [1.44, 9.98, 14.11], [2.33, 7.61, 15.16], [2.32, 11.96, 16.02], [3.24, 9.55, 16.78], [4.17, 7.1, 17.69], [1.42, 11.48, 18.53], [2.33, 9.06, 19.35], [2.32, 13.44, 20.21], [3.23, 11.0, 21.09], [4.16, 8.58, 21.86], [1.39, 12.94, 22.74], [2.28, 10.55, 23.72], [5.9, 12.94, 2.15], [5.91, 8.58, 3.01], [4.98, 10.99, 3.76], [4.07, 13.44, 4.66], [6.81, 9.05, 5.49], [5.9, 11.49, 6.32], [5.9, 7.09, 7.18], [4.98, 9.54, 8.06], [4.08, 11.96, 8.85], [6.83, 7.6, 9.69], [5.92, 9.99, 10.67], [4.96, 12.44, 11.26], [5.06, 7.99, 12.33], [5.96, 12.51, 13.62], [4.18, 9.98, 14.11], [5.06, 7.59, 15.15], [5.06, 11.96, 16.03], [5.98, 9.54, 16.79], [6.9, 7.09, 17.69], [4.16, 11.48, 18.54], [5.07, 9.06, 19.35], [5.07, 13.44, 20.22], [5.98, 11.0, 21.09], [6.9, 8.58, 21.86], [4.14, 12.94, 22.74], [5.02, 10.55, 23.72], [1.84, 3.69, 12.38]]}, "run_times": ["search for forms and paths on the learned potential PET-MAD, 21 runs (128 to 151 atoms): 2 to 2,337 s each on 8 vCPUs (AMD EPYC, Intel Xeon).", "search for forms and paths on the learned potential PET-MAD (151 atoms): 3,267 s on 16 vCPUs (AMD EPYC).", "force constants on the learned potential PET-MAD, from which DFT's optimiser starts, 9 runs (150 to 151 atoms): 34 to 193 s each on 8 vCPUs (AMD EPYC, Intel Xeon).", "r²SCAN relaxations of forms, paths and saddles in the DFT code, 16 runs (150 to 151 atoms): 13 to 124 s each on one H100.", "r²SCAN single point, with a search for lower electronic states, in the DFT code, 12 runs (128 to 151 atoms): 28 to 47 s each on one H100.", "PBEsol stresses of the perfect crystal, for its lattice, in the DFT code (1 atoms): 4 s on 16 vCPUs (AMD EPYC).", "PBEsol single point, with a search for lower electronic states, in the DFT code, 5 runs (129 to 151 atoms): 17 to 31 s each on one H100.", "RPBE stresses of the perfect crystal, for its lattice, in the DFT code (1 atoms): 5 s on 16 vCPUs (AMD EPYC).", "RPBE single point, with a search for lower electronic states, in the DFT code, 5 runs (128 to 151 atoms): 14 to 36 s each on one H100.", "r²SCAN single point, with a search for lower electronic states, in the DFT code, 2 runs (129 to 150 atoms): 30 to 38 s each on one H200.", "PBEsol single point, with a search for lower electronic states, in the DFT code, 2 runs (128 to 150 atoms): 88 to 553 s each on 16 vCPUs (AMD EPYC).", "RPBE single point, with a search for lower electronic states, in the DFT code, 3 runs (129 to 150 atoms): 15 to 22 s each on one H200.", "r²SCAN relaxations of forms, paths and saddles in the DFT code, 3 runs (128 to 129 atoms): 159 to 241 s each on 8 vCPUs (AMD EPYC).", "PBEsol single point, with a search for lower electronic states, in the DFT code, 2 runs (128 to 129 atoms): 14 to 16 s each on one H200.", "r²SCAN single point, with a search for lower electronic states, in the DFT code (128 atoms): 241 s on 16 vCPUs (AMD EPYC).", "RPBE single point, with a search for lower electronic states, in the DFT code (128 atoms): 81 s on 16 vCPUs (AMD EPYC)."]}